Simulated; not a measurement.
{"formula": "Ni3Sb2", "space_group": "Ibam", "property": "orbital make-up of the electronic states", "method": {"name": "r²SCAN, with Löwdin's projections of the states", "program": "our DFT code", "known_error": "In our tests on 61 crystals, our DFT code and VASP agreed within 0.05 eV on a centre and 1 point on a share nine times in ten, but another choice of orbitals often changes a share by 10 to 60% of itself, and typically moves a centre by 0.1 eV, or by 0.3 for an early metal's d and 0.7 for a metal's p."}, "notes": ["Our DFT code projects the states on free atoms' orbitals, made orthogonal by Löwdin's method, and our own script averages over energy, so counts and shares are approximate.", "A shell's centre is the mean energy of the middle 80% of its filled states, over all its element's atoms, and its marks are the means around their 10% and 90% points. Its count includes its share of the bonds, so a formally empty shell has one too.", "Energies are from the Fermi level, and states are counted down to −12 eV, or −17 for Sb 5s and Sb 5p. A shell may have gaps between its marks, so its centre is a mean and needn't be a level. Weight in a distant band can pull a mark far out, and the centre too.", "Densities of states are of both spins, and are converged to about 5%, except beside narrow peaks and in dips. Those at the Fermi level are averaged over about 0.1 eV, so beside a steep edge they take in its tail.", "The rest of the states lies in shells that aren't named, such as most elements' outer s, or in no orbital, as between the atoms. Most metals' empty p shells aren't projected on, so their neighbours' counts and shares take in part of that weight.", "These states are calculated without spin–orbit coupling, which would split Sb 5p."], "structure": {"cell": {"a": 6.136, "b": 10.391, "c": 4.934}, "sites": [["Ni", "4a", 0, 0, 0.25], ["Ni", "8j", 0.1426, 0.4026, 0], ["Sb", "8j", 0.2442, 0.1521, 0]], "relaxed_in": "r²SCAN", "starting_structure": "a guess, made by putting other elements into another crystal's structure, and relaxing or resizing it with learned potentials"}, "values": {"filled_shells": {"Ni 3d": {"electrons_per_atom": 8.9, "centre_eV": -1.93, "lower_mark_eV": -3.5, "upper_mark_eV": -0.8}, "Sb 5s": {"electrons_per_atom": 1.7, "centre_eV": -9.94, "lower_mark_eV": -11.9, "upper_mark_eV": -3.7}, "Sb 5p": {"electrons_per_atom": 3.5, "centre_eV": -4.12, "lower_mark_eV": -6.9, "upper_mark_eV": -1.2}}, "states_at_the_fermi_level_per_eV_per_atom": 0.42, "mean_states_per_eV_per_atom_in_ranges_from_the_fermi_level": {"−1.5 to 0 eV": 1.47, "−0.3 to 0 eV": 0.57, "0 to 0.3 eV": 0.36, "0 to 1.5 eV": 0.44}, "shares_at_the_fermi_level_percent": {"Ni 3d": 59, "Sb 5p": 27, "Sb 5s": 5, "the rest": 9}, "states_at_the_fermi_level_per_eV_per_atom_of_its_element": {"Ni 3d": 0.41, "Sb 5s": 0.055, "Sb 5p": 0.28}}, "ground_state": {"method": "r²SCAN", "program": "our DFT code", "energy_above_hull_meV_per_atom": 84, "magnetic_order": "none"}, "notes_on_the_results": {"notes": ["Within 1.5 eV of the Fermi level the density of states, per eV and atom and averaged over about 0.1 eV, is highest (3.37) at −1.45 eV. It stays above half of that from −2.63 to −0.93 eV, which reaches beyond those 1.5 eV. Within 1.5 eV of the Fermi level it is lowest (0.34) at +0.35 eV."]}, "run_times": {"this_property": ["Our DFT code, r²SCAN single point with density of states (10 atoms, 8×8×8 k-mesh, 15×15×15 k-mesh for the density of states): 36 s on 16 vCPUs (AMD EPYC)."]}}